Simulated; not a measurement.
{"formula": "ScUTe3", "space_group": "Cmcm", "property": "plasma frequency and Fermi velocity", "method": {"name": "r²SCAN+rVV10", "program": "The DFT code and BoltzTraP2 26.3.1", "known_error": "In our tests on 28 metals, its plasma frequencies missed the measured ones by 13% in the median and were mostly too high, most of all in the magnets Fe and FeSn, at 1.7 and 2.6 times the measured."}, "notes": ["BoltzTraP2 interpolated the bands from 810 irreducible k-points. The sums over the Fermi surface are at 300 K, without spin–orbit coupling. The plasma frequency is Drude's, unscreened. All electrons are taken to have one mean free path λ, which isn't calculated. Correlations that make electrons heavier are left out.", "In reality an actinide's 5f bands are much changed by spin–orbit coupling and by correlation, which are left out, so these figures are only a rough guide wherever those bands reach the Fermi level.", "These are the figures of the magnetic order that is given, and can change much with that order.", "The remaining notes are on the crystal's structure and ground state.", "A partly filled 5f shell has several states in r²SCAN, and a calculation can end in one that is up to 0.1 eV per atom above the lowest, with another gap and another ranking of the magnetic orders. In our tests, r²SCAN's volumes for metals with moments on uranium ran from 4% too small to 7% too large.", "DFT can miss strong correlation in the 5f bands of uranium, so the real states at the Fermi level may be quite different.", "r²SCAN+rVV10 can give a metal moments that are too large, or that the real one lacks, and can choose the wrong order."], "caution": "Some of these results are doubtful; see the notes after them.", "structure": {"cell": {"a": 4.185, "b": 13.699, "c": 10.438}, "sites": [["Sc", "4a", 0, 0, 0], ["U", "4c", 0, 0.2502, 0.25], ["Te", "4c", 0, 0.9209, 0.25], ["Te", "8f", 0, 0.3567, 0.5571]], "relaxed_in": "r²SCAN+rVV10", "starting_structure": "a guess, made by putting other elements into another crystal's structure, and relaxing or resizing it with learned potentials"}, "values": {"plasma_frequency_eV": 0.76, "rms_fermi_velocity_1e5_m_per_s": 2.12, "resistivity_times_mean_free_path_1e-16_ohm_m2": 205, "lowest_plasma_frequency_eV": 0.55, "highest_plasma_frequency_eV": 1.05, "resistivity_times_mean_free_path_along_best_axis_1e-16_ohm_m2": 108, "resistivity_times_mean_free_path_along_worst_axis_1e-16_ohm_m2": 378, "spin_polarisation_of_current_percent": 18}, "ground_state": {"method": "r²SCAN+rVV10", "program": "dft", "energy_above_hull_meV_per_atom": 0, "magnetic_order": "ferromagnetic", "kind_of_order_is_decided_in_this_method": false}, "notes_on_the_results": {"notes": ["The plasma frequency is 1.05 eV along a, 0.56 along c and 0.55 along b, with a root mean square of 0.76.", "The resistivity times λ is 108 × 10⁻¹⁶ Ω m² along a, 364 along c and 378 along b, with a harmonic mean of 205.", "The mean plasma frequency is 0.58 eV for the majority spin and 0.49 eV for the minority spin, which add in squares. In these sums the two spins have 0.12 and 0.02 states per eV and atom, with root-mean-square velocities of 1.77 and 3.38 × 10⁵ m/s. With one relaxation time, the current's spin polarisation is 18%, in favour of the majority spin.", "In this method it has few carriers, whose number rests on a slight overlap of the bands, so these figures are only rough.", "The remaining notes are on the crystal's structure and ground state.", "The ground state's moments on uranium are the spins alone, without the orbital moments that spin–orbit coupling brings. The real moments on uranium, and their order, may be quite different, and in many such metals they vanish.", "The magnetic order is undecided, since the lowest states are too close to rank with confidence."]}, "run_times": {"this_property": ["r²SCAN+rVV10 single point with band energies, 8 runs (10 atoms, 320 k-points, spin-polarised): from 66 s (bands at 405 k-points) to 3.0 min (bands at 320 k-points) on 16 vCPUs, summing to 15 min.", "BoltzTraP2, band interpolation and Boltzmann transport, 4 runs (10 atoms, 12 bands): from 2 s (66 irreducible k-points) to 9 s (810 irreducible k-points) on 4 vCPUs (AMD EPYC), summing to 18 s.", "Together these used 4.1 vCPU-hours."]}}